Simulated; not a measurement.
{"formula": "Sc7Zr2", "space_group": "Cmcm", "property": "magnetic ground state among collinear orders", "method": {"name": "r²SCAN", "program": "dft", "known_error": "On metals with no moment on V to Ni or in an f shell in our tests, it told rightly whether a magnet has a net moment or is an antiferromagnet in 4 of 7, gave moments to 7 of 18 that have no magnetic order, and made weak magnets' moments several times too large. Its competing phases and elements may have used any of our builds. Put on one zero, their energies agreed within 0.13 meV per atom in nine of ten, but about one magnetic run in fifty ended in another state."}, "notes": ["The moments are spins alone, and a site's is that within a sphere whose radius is about 0.4 of its atom's shortest bond.", "A label such as Sc1 counts that element's sites, in the structure's order.", "r²SCAN can give a metal moments that are too large, or that the real one lacks, and can choose the wrong order."], "caution": "Some of these results are doubtful; see the notes after them.", "values": {"magnetic_order": "ferromagnetic", "kind_of_order_is_decided_in_this_method": false, "net_moment_μB_per_formula_unit": 3.05, "magnetisation_T": 0.16, "site_moments_μB": {"Sc1": 0.43, "Sc2": 0.35, "Sc3": 0.11, "Zr": 0.17}, "spin_polarisation_at_fermi_level_percent": -15, "list_of_orders": [{"order": "parallel spins", "energy_meV_per_magnetic_atom": 0}, {"order": "spins opposed in all of the Zr–Zr pairs at 3.11 Å and none of the Sc1–Sc1 pairs at 5.72 Å", "energy_meV_per_magnetic_atom": 2.6}, {"order": "spins opposed in all of the Zr–Zr pairs at 3.11 Å and all of the Sc1–Sc1 pairs at 5.72 Å (0.3 μB on only 1/3 of the Sc)", "energy_meV_per_magnetic_atom": 31}]}, "structure": {"cell": {"a": 9.916, "b": 5.702, "c": 15.551}, "sites": [["Sc", "4c", 0, 0.1647, 0.25], ["Sc", "8g", 0.1642, 0.6709, 0.25], ["Sc", "16h", 0.1662, 0.3332, 0.0814], ["Zr", "8f", 0, 0.1656, 0.5797]], "relaxed_in": "r²SCAN", "starting_structure": "a guess, made by putting other elements into another crystal's structure, and relaxing or resizing it with learned potentials"}, "ground_state": {"method": "r²SCAN", "program": "dft", "energy_above_hull_meV_per_atom": 16}, "notes_on_the_results": {"notes": ["By their coarse meshes of k-points, the list's energies can be several meV off.", "The polarisation is averaged over about 0.1 eV, and is negative since it favours the minority spin.", "The magnetic order is undecided, since the lowest states are too close to rank with confidence. One of them has opposed spins and no net moment, and the values are for another.", "This is the lowest state found from 82 collinear starts. The list's distances and energies, per magnetic atom, are from rougher runs with fewer k-points, on the structure relaxed from parallel spins. With the full k-points, and relaxed only where that promised a gain, the best other state lies 1.2 meV per magnetic atom higher. The list leaves out further states, from +31 up. The atoms that count as magnetic here are 3/7 of the Sc."]}}